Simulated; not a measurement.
{"material": "I4/mmm MoSi₂(110) on P4₁2₁2 TeO₂(110)", "family": "metals on semiconductors and insulators", "design": {"substrate": "TeO2", "film": "MoSi2", "fit": 1}, "method": "One abrupt interface between two stoichiometric slabs in vacuum, at 0 K, with the film strained to the substrate. Indices are on the axes of each space group's standard setting. Each crystal was relaxed beforehand in r²SCAN+rVV10 in VASP. The learned potential PET-MAD ranked its faces and endings, and with D3 chose the arrangement, and but for magnetic metals and some other magnets set the film's thinning and inner displacements and each slab's far face, which DFT holds as they are. r²SCAN+rVV10 in our DFT code (PAW, 480 eV, dipole correction) relaxed up to 6 Å on each side of the interface, and the same atoms of each slab alone, for up to three pairs of endings. The values are those of the pair with the highest work of separation less the cost of its two cuts, which is the potential's less what the bare slabs gain in DFT. Band edges are those of the unstrained bulk crystals in HSE06, plus any spin–orbit shift from r²SCAN in VASP, lined up by the atoms' potentials in each slab's middle, and followed to the interface along any field there.", "check_against_measurements": {"summary": "The barriers were compared with published measurements on 249 pairs, whatever face was measured and with a pair's two barriers related by its measured gap, and were 0.45 eV off for electrons and 0.53 for holes (root mean square), with the largest misses on wide gaps. Their differences between two substrates under one metal beat predicting none, though for electrons only narrowly without the gaps of over 5 eV, but those between two metals on one substrate didn't: they were 0.44 eV off against 0.38, though 70% of those measured at 0.2 eV or more had the right sign. The works were compared with those of 62 pairs, mostly from liquid drops on ceramics or glass and then raised by 28% (the median by which the solid metals' calculated surface energies exceed their liquids' measured surface tensions), and were 0.76 J/m² too high on average, most of all on nitrides, SiC and diamond, and their differences were worse than predicting none (1.04 against 0.54 J/m²). The dipole is unchecked. Where two metals' barriers were calculated to differ by 0.65 eV or more, the measured difference was typically a third of that, so a ranking of metals is the calculation's, and may not hold in real contacts. The 25 electron barriers that were calculated at 0.6 eV or less, with 1.5 eV or more for holes, were 0.5 eV too low on average. About a fifth of the library was added after this comparison: most of its magnets, ordered alloys and semimetals, every crystal of over 24 atoms, and those with Pr, Nd or a noble gas. Eleven electron barriers with those metals, seven of them Cr's, were then 0.77 eV off, or 0.43 without Cr on BN, which was 2.2 eV too low. Three more were stopped unfinished.", "properties": {"electron barrier": {"bar": "missed, with an error in a change of substrate of 0.63 eV, against a bar of 0.40 and 1.31 for predicting no change", "least_change_taken_as_resolved": "0.65 eV"}, "hole barrier": {"bar": "missed, with an error in a change of substrate of 0.80 eV, against a bar of 0.40 and 1.71 for predicting no change", "least_change_taken_as_resolved": "0.8 eV"}}, "failed": {"a barrier's change between two metals on one substrate": "an error of 0.44 eV, against a bar of 0.40 and 0.38 for predicting no change", "work of separation": "an error in a change of 1.04 J/m², against a bar of 0.45 and 0.54 for predicting no change"}}, "known_limit": "Against measurements of liquid metals on crystals with a gap, this method's works of separation did worse than predicting no change. They are those of ideal, clean faces, and can be many times the measured ones, above all on diamond, SiC and nitrides.", "warnings": ["Nothing tests how far the two crystals would react in time, or whether this interface could be grown. Other faces, endings or oxygen contents can give very different values."], "caution": "Some of these results are doubtful; see the notes after them.", "substrate": {"formula": "TeO2", "space_group": "P4_12_12", "lattice_lengths_A": [4.776, 4.776, 7.6], "face": "(110)", "cells_in_the_ending": 1, "outer_planes_before_relaxing": "Te₂, O₂ at 0.4 Å, O₂ at 1.3 Å, O₂ at 2.0 Å (the cut goes through a plane of Te₄, and leaves it partly filled, with Te₂)", "on_the_relaxed_bare_face": "each element's outermost atom lies at a depth of 0.0 Å for O and 0.4 Å for Te", "hse06_gap_eV": 4.13, "r2scan_rvv10_gap_without_spin_orbit_coupling_eV": 3.46, "spin_orbit_coupling_included": true, "bare_ionisation_energy_eV": 6.1, "bare_electron_affinity_eV": 1.97}, "film": {"formula": "MoSi2", "space_group": "I4/mmm", "lattice_lengths_A": [3.198, 3.198, 7.817], "face": "(110)", "cells_in_the_ending": 1, "outer_planes_before_relaxing": "MoSi₂, MoSi₂ at 2.3 Å", "on_the_relaxed_bare_face": "each element's outermost atom lies at a depth of 0.0 Å for Si and 0.1 Å for Mo", "note": "The lattice lengths are the unstrained crystal's, and the bare levels the strained film's.", "bare_work_function_eV": 4.16}, "fit": "6 cells of MoSi₂(110) on 2 of TeO₂(110), with [001] along [001], in 102.7 Å² and 252 atoms; the film is strained by −0.4% and −2.8% in the plane and +0.5% along its normal", "values": {"electron_barrier_eV": 2.21, "hole_barrier_eV": 1.91, "work_of_separation_J_per_m2": 1.16, "shortest_distance_across_A": 1.7, "interface_dipole_eV": -0.03}, "standard_errors": {}, "definitions": {"electron_barrier_eV": "The substrate's conduction edge less the Fermi level.", "hole_barrier_eV": "The Fermi level less the substrate's valence edge.", "work_of_separation_J_per_m2": "The energy to part the interface into two relaxed slabs, with the film still strained.", "shortest_distance_across_A": "The shortest distance between an atom of the substrate and one of the film.", "interface_dipole_eV": "How far joining raises the film's levels against the substrate's, from where a common vacuum level puts them."}, "search": ["the learned potential PET-MAD, with D3's dispersion, relaxed 32 placings of 2 pairs of endings, and has a work of separation of 1.21 J/m² for this one", "TeO₂ ends, before relaxing and in one cell of its face, in Te₂, O₂ at 0.4 Å, O₂ at 1.3 Å, O₂ at 2.0 Å (the cut goes through a plane of Te₄, and leaves it partly filled, with Te₂)", "MoSi₂ ends, before relaxing and in one cell of its face, in MoSi₂, MoSi₂ at 2.3 Å"], "other_endings": ["in the same DFT with TeO₂ ending in O, Te₂ at 0.5 Å, O at 0.8 Å, O₂ at 1.7 Å (the cut goes through a plane of TeO₂, and leaves it partly filled, with O), which ranks 0.18 J/m² behind: electron barrier 1.71 eV, hole barrier 2.41 eV, dipole −0.14 eV and work of separation 1.06 J/m², with a bare ionisation energy of 6.71 eV for TeO₂ and Si–O nearest across (its joined cell's furthest atom, of O, moved 2.07 Å; less sure, for a rearranged joined cell and the start of a reaction or of mixing)"], "bonding": "shortest distance across 1.70 Å (Si–O, the film's atom first); contacts within 1.17 times their covalent radii and 0.7 Å of both atoms' shortest: Si–O 2.9 per nm² at 1.70–1.80 Å, Mo–O 1.9 per nm² at 1.99–2.18 Å, Mo–Te 2.9 per nm² at 2.66–2.88 Å", "structure": {"cell_A": [[0.0, 7.6, 0.0], [-13.508, 0.0, 0.0], [0.0, 0.0, 48.0]], "symbols": "Te Te O O O O O O O O Te Te Te Te O O O O O O O O Te Te Te Te O O O O O O O O Te Te Te Te O O O O O O O O Te Te Te Te O O O O O O O O Te Te Te Te O O O O O O O O Te Te Te Te O O O O O O O O Te Te Te Te O O O O O O O O Te Te Te Te O O O O O O O O Te Te Te Te O O O O O O O O Te Te Te Te O O O O O O O O Te Te Te Te O O O O O O O O Te Te Mo Si Si Mo Si Si Mo Si Si Mo Si Si Mo Si Si Mo Si Si Mo Si Si Mo Si Si Mo Si Si Mo Si Si Mo Si Si Mo Si Si Mo Si Si Mo Si Si Mo Si Si Mo Si Si Mo Si Si Mo Si Si Mo Si Si Mo Si Si Mo Si Si Mo Si Si Mo Si Si Mo Si Si Mo Si Si Mo Si Si Mo Si Si Mo Si Si Mo Si Si Mo Si Si Mo Si Si Mo Si Si Mo Si Si Mo Si Si Mo Si Si Mo Si Si", "substrate_atoms": 144, "positions_from_the_learned_potential_A": [[-3.47, 1.98, 7.34], [-6.68, 0.45, 7.34], [-4.54, 0.45, 7.61], [-1.95, 1.0, 6.87], [-6.63, 1.95, 8.45], [-0.34, 6.65, 8.48], [-3.84, 5.32, 9.22], [-3.02, 2.4, 9.15], [-5.42, 3.46, 10.3], [-1.32, 4.39, 9.96], [-3.39, 4.0, 10.38], [-6.64, 2.04, 10.58], [-0.14, 5.78, 10.47], [-3.39, 7.57, 10.67], [-1.4, 7.1, 11.03], [-5.48, 0.55, 10.75], [-3.05, 1.39, 11.89], [-3.89, 6.18, 11.88], [-0.4, 5.15, 12.51], [-6.33, 2.32, 12.65], [-2.04, 3.31, 13.52], [-4.71, 4.29, 13.52], [-6.75, 3.8, 13.77], [-3.22, 1.9, 13.92], [-3.53, 5.7, 13.92], [-6.75, 0.0, 14.08], [-4.71, 7.11, 14.33], [-2.04, 0.49, 14.33], [-6.35, 1.41, 15.26], [-0.41, 6.19, 15.26], [-3.78, 5.21, 15.97], [-2.97, 2.39, 15.97], [-5.42, 3.31, 16.89], [-1.34, 4.29, 16.89], [-3.38, 3.8, 17.15], [-6.6, 1.9, 17.3], [-0.15, 5.7, 17.3], [-3.38, 0.0, 17.46], [-1.34, 7.11, 17.71], [-5.42, 0.49, 17.71], [-2.97, 1.41, 18.64], [-3.78, 6.19, 18.64], [-0.41, 5.21, 19.34], [-6.35, 2.39, 19.34], [-2.04, 3.31, 20.27], [-4.71, 4.29, 20.27], [-6.75, 3.8, 20.52], [-3.22, 1.9, 20.68], [-3.53, 5.7, 20.68], [-6.75, 0.0, 20.83], [-4.71, 7.11, 21.09], [-2.04, 0.49, 21.09], [-6.35, 1.46, 21.97], [-0.43, 6.35, 22.25], [-3.68, 5.21, 22.68], [-2.89, 2.41, 22.7], [-5.34, 3.25, 23.72], [-1.19, 4.22, 23.77], [-3.27, 3.8, 23.94], [-6.47, 1.77, 24.06], [-13.5, 5.66, 24.16], [-3.18, 0.31, 24.52], [-1.17, 6.81, 25.07], [-5.16, 0.38, 24.16], [-2.85, 2.0, 25.24], [-3.55, 7.25, 26.29], [-0.0, 4.69, 26.46], [-6.01, 1.92, 26.07], [-2.31, 3.41, 28.4], [-4.22, 5.61, 28.23], [-6.26, 3.47, 27.12], [-2.44, 5.83, 27.18], [-10.22, 1.98, 7.34], [-13.44, 0.45, 7.34], [-11.29, 0.45, 7.61], [-8.71, 1.0, 6.87], [-13.38, 1.95, 8.45], [-7.1, 6.65, 8.48], [-10.6, 5.32, 9.22], [-9.78, 2.4, 9.15], [-12.18, 3.46, 10.3], [-8.07, 4.39, 9.96], [-10.14, 4.0, 10.38], [-13.39, 2.04, 10.58], [-6.89, 5.78, 10.47], [-10.15, 7.57, 10.67], [-8.15, 7.1, 11.03], [-12.24, 0.55, 10.75], [-9.8, 1.39, 11.89], [-10.64, 6.18, 11.88], [-7.15, 5.15, 12.51], [-13.08, 2.32, 12.65], [-8.8, 3.31, 13.52], [-11.47, 4.29, 13.52], [-13.51, 3.8, 13.77], [-9.98, 1.9, 13.92], [-10.29, 5.7, 13.92], [0.0, 0.0, 14.08], [-11.47, 7.11, 14.33], [-8.8, 0.49, 14.33], [-13.1, 1.41, 15.26], [-7.16, 6.19, 15.26], [-10.54, 5.21, 15.97], [-9.72, 2.39, 15.97], [-12.17, 3.31, 16.89], [-8.09, 4.29, 16.89], [-10.13, 3.8, 17.15], [-13.35, 1.9, 17.3], [-6.91, 5.7, 17.3], [-10.13, 0.0, 17.46], [-8.09, 7.11, 17.71], [-12.17, 0.49, 17.71], [-9.72, 1.41, 18.64], [-10.54, 6.19, 18.64], [-7.16, 5.21, 19.34], [-13.1, 2.39, 19.34], [-8.8, 3.31, 20.27], [-11.47, 4.29, 20.27], [0.0, 3.8, 20.52], [-9.98, 1.9, 20.68], [-10.29, 5.7, 20.68], [0.0, 0.0, 20.83], [-11.47, 7.11, 21.09], [-8.8, 0.49, 21.09], [-13.14, 1.53, 21.9], [-7.2, 6.23, 22.05], [-10.49, 5.15, 22.7], [-9.67, 2.32, 22.68], [-12.07, 3.27, 23.7], [-7.97, 4.17, 23.45], [-9.98, 3.73, 23.9], [-13.23, 1.82, 24.04], [-6.81, 5.58, 24.03], [-10.0, 0.11, 24.31], [-7.99, 6.9, 24.7], [-12.06, 0.34, 24.03], [-9.64, 1.66, 25.24], [-10.73, 6.72, 25.85], [-7.01, 4.71, 25.91], [-12.73, 1.92, 26.06], [-7.94, 2.92, 27.78], [-10.76, 4.07, 26.79], [-12.5, 3.36, 27.25], [-9.75, 5.8, 27.3], [-10.38, 2.7, 41.04], [-10.38, 5.27, 41.13], [-10.38, 0.14, 41.13], [-8.14, 2.7, 38.84], [-10.39, 1.44, 38.88], [-10.39, 3.96, 38.88], [-10.39, 2.7, 36.6], [-10.39, 5.24, 36.6], [-10.39, 0.16, 36.6], [-8.14, 2.7, 34.35], [-10.39, 1.44, 34.35], [-10.39, 3.96, 34.34], [-10.38, 2.69, 32.09], [-10.39, 5.25, 32.06], [-10.38, 0.17, 32.06], [-8.1, 2.71, 29.81], [-10.36, 1.46, 29.78], [-10.34, 3.94, 29.88], [-12.63, 6.5, 41.04], [-12.64, 1.47, 41.13], [-12.64, 3.94, 41.13], [-10.39, 6.5, 38.84], [-12.64, 5.24, 38.88], [-12.64, 0.16, 38.88], [-12.64, 6.5, 36.6], [-12.64, 1.44, 36.6], [-12.64, 3.96, 36.6], [-10.39, 6.5, 34.34], [-12.64, 5.24, 34.33], [-12.64, 0.16, 34.34], [-12.63, 6.51, 32.08], [-12.63, 1.43, 32.05], [-12.64, 3.96, 32.05], [-10.37, 6.48, 29.82], [-12.63, 5.29, 29.83], [-12.61, 0.13, 29.7], [-1.38, 2.7, 41.04], [-1.38, 5.27, 41.13], [-1.38, 0.14, 41.13], [-12.64, 2.7, 38.84], [-1.38, 1.44, 38.88], [-1.38, 3.96, 38.88], [-1.38, 2.7, 36.6], [-1.38, 5.24, 36.6], [-1.39, 0.16, 36.6], [-12.64, 2.7, 34.33], [-1.38, 1.45, 34.33], [-1.38, 3.97, 34.34], [-1.37, 2.71, 32.06], [-1.38, 5.24, 32.02], [-1.37, 0.16, 32.07], [-12.62, 2.72, 29.84], [-1.32, 1.4, 29.86], [-1.32, 3.98, 29.64], [-3.63, 6.5, 41.04], [-3.63, 1.47, 41.13], [-3.63, 3.94, 41.13], [-1.38, 6.5, 38.84], [-3.63, 5.24, 38.88], [-3.63, 0.16, 38.88], [-3.63, 6.5, 36.6], [-3.63, 1.44, 36.6], [-3.64, 3.96, 36.6], [-1.38, 6.5, 34.33], [-3.63, 5.24, 34.35], [-3.63, 0.16, 34.34], [-3.63, 6.5, 32.09], [-3.63, 1.45, 32.09], [-3.63, 3.96, 32.08], [-1.39, 6.5, 29.82], [-3.65, 5.24, 29.8], [-3.59, 0.23, 29.88], [-5.88, 2.7, 41.04], [-5.88, 5.27, 41.13], [-5.88, 0.14, 41.13], [-3.63, 2.7, 38.84], [-5.88, 1.44, 38.88], [-5.89, 3.96, 38.88], [-5.89, 2.7, 36.6], [-5.88, 5.24, 36.6], [-5.89, 0.16, 36.6], [-3.63, 2.7, 34.34], [-5.89, 1.44, 34.36], [-5.89, 3.96, 34.36], [-5.91, 2.69, 32.14], [-5.89, 5.26, 32.1], [-5.89, 0.16, 32.07], [-3.61, 2.71, 29.91], [-5.81, 1.45, 29.83], [-5.84, 3.94, 30.0], [-8.13, 6.5, 41.04], [-8.13, 1.47, 41.13], [-8.13, 3.94, 41.13], [-5.88, 6.5, 38.84], [-8.14, 5.24, 38.88], [-8.14, 0.16, 38.88], [-8.14, 6.5, 36.6], [-8.13, 1.44, 36.6], [-8.14, 3.96, 36.6], [-5.88, 6.5, 34.34], [-8.14, 5.24, 34.35], [-8.14, 0.16, 34.35], [-8.14, 6.5, 32.1], [-8.14, 1.43, 32.06], [-8.14, 3.95, 32.07], [-5.85, 6.5, 29.9], [-8.06, 5.26, 29.87], [-8.08, 0.14, 29.8]], "relaxed_positions_A": [[-3.47, 1.98, 7.34], [-6.68, 0.45, 7.34], [-4.54, 0.45, 7.61], [-1.95, 1.0, 6.87], [-6.63, 1.95, 8.45], [-0.34, 6.65, 8.48], [-3.84, 5.32, 9.22], [-3.02, 2.4, 9.15], [-5.42, 3.46, 10.3], [-1.32, 4.39, 9.96], [-3.39, 4.0, 10.38], [-6.64, 2.04, 10.58], [-0.14, 5.78, 10.47], [-3.39, 7.57, 10.67], [-1.4, 7.1, 11.03], [-5.48, 0.55, 10.75], [-3.05, 1.39, 11.89], [-3.89, 6.18, 11.88], [-0.4, 5.15, 12.51], [-6.33, 2.32, 12.65], [-2.04, 3.31, 13.52], [-4.71, 4.29, 13.52], [-6.75, 3.8, 13.77], [-3.22, 1.9, 13.92], [-3.53, 5.7, 13.92], [-6.75, 0.0, 14.08], [-4.71, 7.11, 14.33], [-2.04, 0.49, 14.33], [-6.35, 1.41, 15.26], [-0.41, 6.19, 15.26], [-3.78, 5.21, 15.97], [-2.97, 2.39, 15.97], [-5.42, 3.31, 16.89], [-1.34, 4.29, 16.89], [-3.38, 3.8, 17.15], [-6.6, 1.9, 17.3], [-0.15, 5.7, 17.3], [-3.38, 0.0, 17.46], [-1.34, 7.11, 17.71], [-5.42, 0.49, 17.71], [-2.97, 1.41, 18.64], [-3.78, 6.19, 18.64], [-0.41, 5.21, 19.34], [-6.35, 2.39, 19.34], [-2.04, 3.31, 20.27], [-4.71, 4.29, 20.27], [-6.75, 3.8, 20.52], [-3.22, 1.9, 20.68], [-3.53, 5.7, 20.68], [-6.75, 0.0, 20.83], [-4.71, 7.11, 21.09], [-2.04, 0.49, 21.09], [-6.33, 1.46, 21.96], [-0.41, 6.31, 22.21], [-3.69, 5.21, 22.69], [-2.9, 2.43, 22.7], [-5.33, 3.26, 23.74], [-1.19, 4.26, 23.8], [-3.25, 3.82, 23.94], [-6.47, 1.79, 24.02], [-13.47, 5.68, 24.08], [-3.18, 0.34, 24.48], [-1.05, 6.93, 24.96], [-5.16, 0.41, 24.2], [-2.86, 1.98, 25.27], [-3.51, 7.14, 26.2], [0.15, 4.69, 26.44], [-6.14, 1.96, 26.07], [-2.08, 2.71, 28.63], [-3.94, 5.12, 27.86], [-6.3, 3.49, 27.12], [-2.26, 5.85, 27.09], [-10.22, 1.98, 7.34], [-13.44, 0.45, 7.34], [-11.29, 0.45, 7.61], [-8.71, 1.0, 6.87], [-13.38, 1.95, 8.45], [-7.1, 6.65, 8.48], [-10.6, 5.32, 9.22], [-9.78, 2.4, 9.15], [-12.18, 3.46, 10.3], [-8.07, 4.39, 9.96], [-10.14, 4.0, 10.38], [-13.39, 2.04, 10.58], [-6.89, 5.78, 10.47], [-10.15, 7.57, 10.67], [-8.15, 7.1, 11.03], [-12.24, 0.55, 10.75], [-9.8, 1.39, 11.89], [-10.64, 6.18, 11.88], [-7.15, 5.15, 12.51], [-13.08, 2.32, 12.65], [-8.8, 3.31, 13.52], [-11.47, 4.29, 13.52], [-13.51, 3.8, 13.77], [-9.98, 1.9, 13.92], [-10.29, 5.7, 13.92], [0.0, 0.0, 14.08], [-11.47, 7.11, 14.33], [-8.8, 0.49, 14.33], [-13.1, 1.41, 15.26], [-7.16, 6.19, 15.26], [-10.54, 5.21, 15.97], [-9.72, 2.39, 15.97], [-12.17, 3.31, 16.89], [-8.09, 4.29, 16.89], [-10.13, 3.8, 17.15], [-13.35, 1.9, 17.3], [-6.91, 5.7, 17.3], [-10.13, 0.0, 17.46], [-8.09, 7.11, 17.71], [-12.17, 0.49, 17.71], [-9.72, 1.41, 18.64], [-10.54, 6.19, 18.64], [-7.16, 5.21, 19.34], [-13.1, 2.39, 19.34], [-8.8, 3.31, 20.27], [-11.47, 4.29, 20.27], [0.0, 3.8, 20.52], [-9.98, 1.9, 20.68], [-10.29, 5.7, 20.68], [0.0, 0.0, 20.83], [-11.47, 7.11, 21.09], [-8.8, 0.49, 21.09], [-13.16, 1.5, 21.92], [-7.2, 6.24, 22.07], [-10.48, 5.15, 22.71], [-9.65, 2.34, 22.67], [-12.06, 3.24, 23.68], [-7.97, 4.18, 23.55], [-10.01, 3.72, 23.9], [-13.2, 1.8, 24.06], [-6.8, 5.6, 24.03], [-9.96, 0.09, 24.28], [-7.98, 6.91, 24.71], [-12.02, 0.34, 24.02], [-9.63, 1.6, 25.25], [-10.72, 6.62, 25.77], [-6.9, 4.81, 25.98], [-12.65, 1.92, 26.06], [-8.02, 3.01, 27.84], [-10.7, 4.0, 26.89], [-12.48, 3.32, 27.29], [-9.81, 5.77, 27.29], [-10.49, 2.7, 41.13], [-10.49, 5.27, 41.21], [-10.49, 0.14, 41.21], [-8.24, 2.7, 38.92], [-10.49, 1.44, 38.96], [-10.49, 3.97, 38.96], [-10.49, 2.7, 36.68], [-10.49, 5.24, 36.68], [-10.5, 0.16, 36.68], [-8.25, 2.7, 34.43], [-10.5, 1.44, 34.41], [-10.5, 3.96, 34.41], [-10.47, 2.7, 32.15], [-10.5, 5.25, 32.13], [-10.5, 0.17, 32.12], [-8.18, 2.72, 29.8], [-10.46, 1.46, 29.83], [-10.45, 3.93, 29.92], [-12.74, 6.5, 41.13], [-12.74, 1.47, 41.21], [-12.74, 3.94, 41.21], [-10.49, 6.5, 38.92], [-12.74, 5.24, 38.96], [-12.74, 0.17, 38.96], [-12.74, 6.5, 36.68], [-12.74, 1.44, 36.68], [-12.75, 3.96, 36.68], [-10.5, 6.5, 34.41], [-12.75, 5.25, 34.39], [-12.75, 0.16, 34.4], [-12.74, 6.51, 32.11], [-12.75, 1.45, 32.09], [-12.75, 3.96, 32.1], [-10.47, 6.48, 29.87], [-12.74, 5.29, 29.83], [-12.71, 0.15, 29.75], [-1.48, 2.7, 41.13], [-1.48, 5.27, 41.21], [-1.48, 0.14, 41.21], [-12.74, 2.7, 38.92], [-1.48, 1.44, 38.96], [-1.49, 3.97, 38.96], [-1.49, 2.7, 36.68], [-1.48, 5.24, 36.68], [-1.49, 0.16, 36.68], [-12.74, 2.7, 34.39], [-1.48, 1.45, 34.39], [-1.48, 3.96, 34.38], [-1.48, 2.71, 32.09], [-1.5, 5.26, 32.07], [-1.5, 0.16, 32.07], [-12.63, 2.74, 29.89], [-1.4, 1.43, 29.7], [-1.48, 3.96, 29.77], [-3.73, 6.5, 41.13], [-3.73, 1.47, 41.21], [-3.73, 3.94, 41.21], [-1.48, 6.5, 38.92], [-3.74, 5.24, 38.96], [-3.74, 0.17, 38.96], [-3.74, 6.5, 36.68], [-3.73, 1.44, 36.68], [-3.74, 3.96, 36.68], [-1.48, 6.5, 34.39], [-3.73, 5.24, 34.41], [-3.73, 0.16, 34.39], [-3.74, 6.51, 32.16], [-3.75, 1.44, 32.13], [-3.74, 3.96, 32.11], [-1.5, 6.5, 29.79], [-3.81, 5.23, 29.55], [-3.74, 0.13, 29.87], [-5.98, 2.7, 41.13], [-5.98, 5.27, 41.21], [-5.98, 0.14, 41.21], [-3.74, 2.7, 38.92], [-5.99, 1.44, 38.96], [-5.99, 3.97, 38.96], [-5.99, 2.7, 36.68], [-5.99, 5.24, 36.68], [-5.99, 0.16, 36.68], [-3.73, 2.71, 34.41], [-5.99, 1.44, 34.44], [-5.99, 3.96, 34.43], [-6.04, 2.7, 32.21], [-5.98, 5.26, 32.18], [-5.99, 0.16, 32.16], [-3.78, 2.68, 30.0], [-5.92, 1.45, 29.98], [-5.88, 3.97, 30.08], [-8.23, 6.5, 41.13], [-8.24, 1.47, 41.21], [-8.24, 3.94, 41.21], [-5.99, 6.5, 38.92], [-8.24, 5.24, 38.96], [-8.24, 0.17, 38.96], [-8.24, 6.5, 36.68], [-8.24, 1.44, 36.68], [-8.24, 3.96, 36.68], [-6.0, 6.5, 34.42], [-8.25, 5.24, 34.43], [-8.25, 0.16, 34.43], [-8.27, 6.5, 32.17], [-8.25, 1.44, 32.15], [-8.25, 3.95, 32.16], [-6.03, 6.51, 29.99], [-8.19, 5.28, 29.97], [-8.25, 0.14, 29.92]], "largest_force_eV_per_A": 0.228}, "notes_on_the_results": {"warnings": ["TeO₂'s bare levels, and so the dipole, are those of its partly filled plane, and may be far from a real surface's. So may the line-up, where the crystals hardly bond.", "The joined cell has rearranged, moving an atom of O in TeO₂ by 1.7 Å, and another search could end elsewhere.", "The crystals have begun to react or mix, and the values include that. These atoms have lost at least half of their shortest bonds to their own crystal, and are bonded to the other: 2 O of TeO₂ (from Te to Si)."]}, "run_times": ["structure search with the learned potential PET-MAD and D3 (252 atoms): 1,248 s on 16 vCPUs (AMD EPYC).", "r²SCAN+rVV10 potentials and edges of a bulk crystal in our DFT code (12 atoms): 5 s on 16 vCPUs (AMD EPYC).", "HSE06 band edges of a bulk crystal in our DFT code (12 atoms): 10 s on 16 vCPUs (AMD EPYC).", "r²SCAN+rVV10 relaxation of a slab in our DFT code, 5 runs (108 to 252 atoms): 64 to 1,494 s each on 16 vCPUs (AMD EPYC, Intel Xeon).", "r²SCAN+rVV10 single point of a slab in our DFT code, 2 runs (252 atoms): 340 to 344 s each on 60 vCPUs (AMD EPYC).", "r²SCAN+rVV10 single point of a slab in our DFT code, 3 runs (108 to 144 atoms): 100 to 309 s each on 16 vCPUs (AMD EPYC)."]}